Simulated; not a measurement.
{"formula": "V6InGa", "space_group": "Pm-3", "property": "altermagnetism and spin splitting", "method": {"name": "r²SCAN", "program": "dft", "known_error": "Its classing of a given order agreed with a second analysis for all 137 antiferromagnets in our tests, so it is as sure as the calculated order and structure."}, "notes": ["The remaining notes are on the crystal's structure and ground state.", "r²SCAN can give a metal moments that are too large, or that the real one lacks, and can choose the wrong order."], "caution": "The crystal's structure or ground state is in some doubt; see the notes after the results.", "values": {"is_altermagnet": false, "largest_spin_moment_within_a_sphere_μB": 1.38}, "structure": {"cell": {"a": 4.932}, "sites": [["V", "6f", 0.2573, 0, 0.5], ["In", "1a", 0, 0, 0], ["Ga", "1b", 0.5, 0.5, 0.5]], "relaxed_in": "r²SCAN", "starting_structure": "a guess, made by putting other elements into another crystal's structure, and relaxing or resizing it with learned potentials"}, "ground_state": {"method": "r²SCAN", "program": "dft", "energy_above_hull_meV_per_atom": 65, "magnetic_order": "antiferromagnetic"}, "notes_on_the_results": {"notes": ["In the calculated order, spins are opposed in all of the V–V pairs at 2.39 Å and in all at 2.54 Å. The real crystal's pattern can be another.", "It isn't an altermagnet, since an inversion takes one spin's atoms to the other's, which makes the two spins' bands the same at every k-point. None of the orders that were searched is one.", "The remaining notes are on the crystal's structure and ground state.", "In its magnetic order, a distortion strains the crystal by up to 0.9% and shifts atoms by up to 0.05 Å, which is averaged out in the structure that is given."]}}